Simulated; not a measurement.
{"material": "Cmc2₁ Ag₂GeS₃(100) on I4₁/amd LuVO₄(100)", "family": "junctions of semiconductors and insulators", "design": {"substrate": "LuVO4", "film": "Ag2GeS3", "fit": 1}, "method": "One abrupt interface between two stoichiometric slabs in vacuum, at 0 K, with the film strained to the substrate. Indices are on the axes of each space group's standard setting. Each crystal was relaxed beforehand in r²SCAN+rVV10 in VASP. The learned potential PET-MAD ranked its faces and endings, and with D3 chose the arrangement, and but for magnetic metals and some other magnets set the film's thinning and inner displacements and each slab's far face, which DFT holds as they are. r²SCAN+rVV10 in our DFT code (PAW, 480 eV, dipole correction) relaxed up to 6 Å on each side of the interface, and the same atoms of each slab alone, for up to three pairs of endings. The values are those of the pair with the highest work of separation less the cost of its two cuts, which is the potential's less what the bare slabs gain in DFT. Band edges are those of the unstrained bulk crystals in HSE06, plus any spin–orbit shift from r²SCAN in VASP, lined up by the atoms' potentials in each slab's middle, and followed to the interface along any field there.", "check_against_measurements": {"summary": "The valence offsets were compared with published measurements on 103 pairs, whatever face was measured, and the conduction offsets on 40, many of them derived from measured gaps. They were 0.91 and 0.93 eV off (root mean square). Half of the valence offsets were within 0.38 eV, but 19 missed by over 1 eV, and the worst by 3.9 eV. Sorted afterwards, those with a face that is said to be made neutral by a partly filled plane, or with a warning of a field, did no better than predicting no change, and those with a gap of over 6 eV were about 1.2 eV off. The work and the dipole are unchecked. About a fifth of the library was added after this comparison: most of its magnets, ordered alloys and semimetals, every crystal of over 24 atoms, and those with Pr, Nd or a noble gas.", "properties": {"valence offset": {"bar": "missed, with a mean error in a change of 0.92 eV, against a bar of 0.35 and 1.76 for predicting no change", "least_change_taken_as_resolved": "0.95 eV"}, "conduction offset": {"bar": "missed, with a mean error in a change of 0.70 eV, against a bar of 0.35 and 1.42 for predicting no change", "least_change_taken_as_resolved": "0.95 eV"}}}, "known_limit": "Where our DFT code holds a lanthanide's 4f shell in the core, it uses pslibrary's PAW files with an added f projector. That projector was set by agreement with VASP, so a repeat in VASP isn't wholly independent.", "warnings": ["The 4f electrons of Lu are held in the core, as for a trivalent atom, by pslibrary's PAW files with an added f projector that was set by agreement with VASP.", "Nothing tests how far the two crystals would react in time, or whether this interface could be grown. Other faces, endings or oxygen contents can give very different values."], "substrate": {"formula": "LuVO4", "space_group": "I4_1/amd", "lattice_lengths_A": [6.945, 6.945, 6.195], "face": "(100)", "cells_in_the_ending": 1, "outer_planes_before_relaxing": "O₂, Lu₂V₂O₄ at 1.3 Å, O₂ at 2.6 Å", "on_the_relaxed_bare_face": "each element's outermost atom lies at a depth of 0.0 Å for O, 1.2 Å for V and 1.3 Å for Lu", "hse06_gap_eV": 4.42, "r2scan_rvv10_gap_without_spin_orbit_coupling_eV": 3.26, "spin_orbit_coupling_included": true, "bare_ionisation_energy_eV": 8.71, "bare_electron_affinity_eV": 4.29}, "film": {"formula": "Ag2GeS3", "space_group": "Cmc2_1", "lattice_lengths_A": [11.71, 6.995, 6.43], "face": "(100)", "cells_in_the_ending": 1, "outer_planes_before_relaxing": "Ag₂S₂, Ge₂S₂ at 1.8 Å", "on_the_relaxed_bare_face": "each element's outermost atom lies at a depth of 0.0 Å for S, 0.6 Å for Ag and 1.9 Å for Ge", "note": "The lattice lengths are the unstrained crystal's, and the bare levels the strained film's.", "hse06_gap_eV": 1.62, "r2scan_rvv10_gap_without_spin_orbit_coupling_eV": 0.92, "spin_orbit_coupling_included": true, "bare_ionisation_energy_eV": 6.08, "bare_electron_affinity_eV": 4.46}, "fit": "1 cell of Ag₂GeS₃(100) on 1 of LuVO₄(100), with [001] along [001], in 43.0 Å² and 120 atoms; the film is strained by −0.7% and −3.7% in the plane and +2.7% along its normal", "values": {"valence_offset_eV": 2.88, "conduction_offset_eV": 0.08, "work_of_separation_J_per_m2": 0.32, "shortest_distance_across_A": 2.52, "interface_dipole_eV": 0.25, "alignment": "between types I and II, as the two conduction edges are nearly level"}, "standard_errors": {}, "definitions": {"valence_offset_eV": "The film's valence edge less the substrate's.", "conduction_offset_eV": "The film's conduction edge less the substrate's.", "work_of_separation_J_per_m2": "The energy to part the interface into two relaxed slabs, with the film still strained.", "shortest_distance_across_A": "The shortest distance between an atom of the substrate and one of the film.", "interface_dipole_eV": "How far joining raises the film's levels against the substrate's, from where a common vacuum level puts them."}, "search": ["the learned potential PET-MAD, with D3's dispersion, relaxed 32 placings, and has a work of separation of 0.32 J/m² for this one", "LuVO₄ ends, before relaxing and in one cell of its face, in O₂, Lu₂V₂O₄ at 1.3 Å, O₂ at 2.6 Å", "Ag₂GeS₃ ends, before relaxing and in one cell of its face, in Ag₂S₂, Ge₂S₂ at 1.8 Å"], "other_endings": [], "bonding": "shortest distance across 2.52 Å (Ag–O, the film's atom first); contacts within 1.17 times their covalent radii and 0.7 Å of both atoms' shortest: none", "structure": {"cell_A": [[6.195, 0.0, 0.0], [0.0, 6.945, 0.0], [0.0, 0.0, 57.6]], "symbols": "O O Lu Lu V V O O O O O O O O Lu Lu V V O O O O O O O O Lu Lu V V O O O O O O O O Lu Lu V V O O O O O O O O Lu Lu V V O O O O O O O O Lu Lu V V O O O O O O S S Ag Ag Ge Ge S S Ag Ag S S S S Ag Ag Ge Ge S S Ag Ag S S S S Ag Ag Ge Ge S S Ag Ag S S S S Ag Ag Ge Ge S S Ag Ag S S", "substrate_atoms": 72, "positions_from_the_learned_potential_A": [[5.01, 3.47, 6.83], [5.84, 0.0, 6.82], [1.53, 6.94, 8.16], [3.13, 3.47, 8.16], [6.17, 3.47, 8.0], [4.67, 6.94, 8.0], [1.12, 2.18, 7.95], [3.53, 1.29, 7.96], [1.13, 4.76, 7.95], [3.53, 5.65, 7.95], [5.71, 6.94, 9.39], [5.14, 3.47, 9.39], [2.0, 6.94, 10.28], [2.66, 3.47, 10.28], [4.67, 3.47, 11.56], [6.18, 0.0, 11.56], [3.09, 6.94, 11.59], [1.56, 3.47, 11.59], [4.17, 5.64, 11.6], [0.47, 4.78, 11.59], [4.18, 1.3, 11.59], [0.48, 2.17, 11.59], [2.64, 3.47, 12.9], [2.0, 0.0, 12.9], [5.1, 3.47, 13.75], [5.74, 6.95, 13.75], [1.55, 0.0, 15.06], [3.1, 3.47, 15.06], [0.0, 3.47, 15.06], [4.65, 0.0, 15.06], [1.1, 2.16, 15.06], [3.55, 1.31, 15.06], [1.1, 4.78, 15.06], [3.55, 5.64, 15.06], [5.74, 0.0, 16.37], [5.1, 3.47, 16.37], [2.0, 0.0, 17.23], [2.64, 3.47, 17.23], [4.65, 3.47, 18.54], [0.0, 0.0, 18.54], [3.1, 0.0, 18.54], [1.55, 3.47, 18.54], [4.19, 5.64, 18.54], [0.45, 4.78, 18.54], [4.19, 1.31, 18.54], [0.45, 2.16, 18.54], [2.64, 3.47, 19.85], [2.0, 0.0, 19.85], [5.1, 3.47, 20.7], [5.74, 6.95, 20.7], [1.57, 0.0, 22.03], [3.08, 3.48, 22.02], [6.18, 3.47, 22.01], [4.66, 0.0, 22.0], [1.07, 2.17, 22.02], [3.57, 1.3, 22.01], [1.08, 4.78, 22.02], [3.57, 5.64, 22.01], [5.75, 0.0, 23.32], [5.08, 3.47, 23.32], [2.04, 6.94, 24.21], [2.62, 3.47, 24.21], [4.65, 3.47, 25.46], [6.18, 6.94, 25.43], [3.04, 6.94, 25.61], [1.58, 3.47, 25.58], [4.19, 5.64, 25.65], [0.44, 4.76, 25.59], [4.2, 1.29, 25.66], [0.44, 2.18, 25.6], [2.77, 3.44, 26.78], [1.83, 0.02, 26.76], [0.59, 6.76, 50.78], [3.7, 3.52, 50.76], [2.73, 5.68, 50.22], [5.86, 4.58, 50.21], [3.13, 2.69, 48.84], [0.02, 0.63, 48.84], [0.83, 2.76, 48.77], [3.92, 0.56, 48.78], [6.12, 4.34, 46.92], [3.02, 5.93, 46.92], [3.73, 3.59, 46.94], [0.63, 6.68, 46.95], [0.51, 3.1, 44.71], [3.6, 0.22, 44.71], [2.97, 2.61, 44.7], [6.05, 0.71, 44.7], [3.07, 6.23, 42.82], [6.16, 4.03, 42.82], [0.76, 6.16, 42.82], [3.86, 4.1, 42.82], [6.06, 0.72, 40.94], [2.97, 2.6, 40.94], [3.61, 0.21, 40.93], [0.52, 3.11, 40.93], [0.51, 6.57, 38.7], [3.6, 3.69, 38.7], [2.97, 6.08, 38.69], [6.05, 4.18, 38.69], [3.07, 2.76, 36.81], [6.16, 0.55, 36.81], [0.76, 2.69, 36.81], [3.86, 0.62, 36.81], [6.06, 4.2, 34.92], [2.97, 6.07, 34.93], [3.61, 3.68, 34.92], [0.52, 6.58, 34.92], [0.58, 3.25, 32.63], [3.73, 0.19, 32.74], [3.0, 2.53, 32.68], [6.15, 0.88, 32.73], [3.17, 6.24, 30.83], [6.13, 4.16, 30.76], [0.87, 6.25, 30.89], [3.84, 4.09, 30.78], [6.14, 1.08, 29.44], [2.61, 2.32, 29.0], [3.85, 0.24, 29.0], [0.39, 3.39, 28.78]], "relaxed_positions_A": [[5.01, 3.47, 6.83], [5.84, 0.0, 6.82], [1.53, 6.94, 8.16], [3.13, 3.47, 8.16], [6.17, 3.47, 8.0], [4.67, 6.94, 8.0], [1.12, 2.18, 7.95], [3.53, 1.29, 7.96], [1.13, 4.76, 7.95], [3.53, 5.65, 7.95], [5.71, 6.94, 9.39], [5.14, 3.47, 9.39], [2.0, 6.94, 10.28], [2.66, 3.47, 10.28], [4.67, 3.47, 11.56], [6.18, 0.0, 11.56], [3.09, 6.94, 11.59], [1.56, 3.47, 11.59], [4.17, 5.64, 11.6], [0.47, 4.78, 11.59], [4.18, 1.3, 11.59], [0.48, 2.17, 11.59], [2.64, 3.47, 12.9], [2.0, 0.0, 12.9], [5.1, 3.47, 13.75], [5.74, 6.95, 13.75], [1.55, 0.0, 15.06], [3.1, 3.47, 15.06], [0.0, 3.47, 15.06], [4.65, 0.0, 15.06], [1.1, 2.16, 15.06], [3.55, 1.31, 15.06], [1.1, 4.78, 15.06], [3.55, 5.64, 15.06], [5.74, 0.0, 16.37], [5.1, 3.47, 16.37], [2.0, 0.0, 17.23], [2.64, 3.47, 17.23], [4.65, 3.47, 18.54], [0.0, 0.0, 18.54], [3.1, 0.0, 18.54], [1.55, 3.47, 18.54], [4.19, 5.64, 18.54], [0.45, 4.78, 18.54], [4.19, 1.31, 18.54], [0.45, 2.16, 18.54], [2.64, 3.47, 19.85], [2.0, 0.0, 19.85], [5.1, 3.47, 20.7], [5.74, 6.95, 20.7], [1.56, -0.0, 22.02], [3.08, 3.47, 22.02], [6.19, 3.47, 22.0], [4.65, -0.0, 22.0], [1.09, 2.17, 22.0], [3.56, 1.3, 21.99], [1.09, 4.78, 22.01], [3.56, 5.64, 22.0], [5.76, 0.0, 23.3], [5.08, 3.46, 23.31], [2.04, 6.95, 24.17], [2.62, 3.46, 24.17], [4.64, 3.46, 25.43], [6.19, 6.94, 25.41], [3.05, 6.93, 25.57], [1.58, 3.47, 25.54], [4.2, 5.64, 25.59], [0.43, 4.76, 25.54], [4.21, 1.28, 25.62], [0.43, 2.17, 25.56], [2.77, 3.45, 26.73], [1.82, -0.0, 26.7], [0.62, 6.75, 50.74], [3.74, 3.51, 50.72], [2.76, 5.67, 50.18], [5.9, 4.57, 50.17], [3.16, 2.68, 48.8], [0.06, 0.62, 48.81], [0.86, 2.75, 48.73], [3.95, 0.55, 48.74], [6.16, 4.33, 46.88], [3.06, 5.92, 46.88], [3.76, 3.58, 46.91], [0.66, 6.67, 46.91], [0.54, 3.09, 44.67], [3.63, 0.21, 44.68], [3.0, 2.6, 44.67], [6.09, 0.7, 44.66], [3.1, 6.22, 42.79], [6.2, 4.01, 42.79], [0.79, 6.15, 42.78], [3.89, 4.09, 42.79], [6.09, 0.71, 40.9], [3.0, 2.59, 40.9], [3.64, 0.2, 40.9], [0.55, 3.1, 40.89], [0.54, 6.56, 38.66], [3.63, 3.68, 38.66], [3.0, 6.07, 38.66], [6.09, 4.17, 38.65], [3.1, 2.75, 36.78], [6.2, 0.54, 36.77], [0.79, 2.68, 36.77], [3.89, 0.61, 36.78], [6.09, 4.19, 34.89], [3.0, 6.06, 34.89], [3.64, 3.67, 34.89], [0.55, 6.57, 34.88], [0.57, 3.22, 32.57], [3.7, 0.22, 32.7], [3.02, 2.59, 32.63], [6.14, 0.85, 32.73], [3.17, 6.25, 30.79], [6.13, 4.17, 30.71], [0.86, 6.26, 30.86], [3.84, 4.1, 30.73], [6.13, 1.1, 29.44], [2.59, 2.34, 28.98], [3.83, 0.26, 28.96], [0.36, 3.41, 28.72]], "largest_force_eV_per_A": 0.064}, "run_times": ["structure search with the learned potential PET-MAD and D3 (120 atoms): 238 s on 16 vCPUs (AMD EPYC).", "r²SCAN+rVV10 potentials and edges of a bulk crystal in our DFT code (12 atoms): 6 s on 16 vCPUs (AMD EPYC).", "HSE06 band edges of a bulk crystal in our DFT code (12 atoms): 53 s on 16 vCPUs (AMD EPYC).", "r²SCAN+rVV10 potentials and edges of a bulk crystal in our DFT code (12 atoms): 7 s on 16 vCPUs (AMD EPYC).", "HSE06 band edges of a bulk crystal in our DFT code (12 atoms): 14 s on 16 vCPUs (AMD EPYC).", "r²SCAN+rVV10 relaxation of a slab in our DFT code, 2 runs (72 to 120 atoms): 206 to 2,161 s each on 16 vCPUs (Intel Xeon).", "r²SCAN+rVV10 single point of a slab in our DFT code, 2 runs (72 to 120 atoms): 254 to 1,189 s each on 16 vCPUs (Intel Xeon).", "r²SCAN+rVV10 relaxation of a slab in our DFT code (48 atoms): 50 s on 16 vCPUs (Intel Xeon).", "r²SCAN+rVV10 single point of a slab in our DFT code (48 atoms): 64 s on 16 vCPUs (Intel Xeon)."]}